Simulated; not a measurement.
{"formula": "Ra4Cu2Sc2O9", "space_group": "Fmmm", "property": "magnetic ground state among collinear orders", "method": {"name": "r²SCAN", "program": "dft", "known_error": "On insulators without a U in our tests, it told rightly whether a magnet has a net moment or is an antiferromagnet in 124 of 135, missed measured ordered moments by 0.4 μB on average, and gave an order to 9 of 22 that really have none."}, "notes": ["The moments are spins alone, and a site's is that within a sphere whose radius is about 0.4 of its atom's shortest bond.", "A label such as O4 counts that element's sites, in the structure's order.", "The values with spin–orbit coupling rest on a further run, with no atom moved and the spins started along c. All the others leave it out.", "Nearly all the compounds of Ra from which the hull is built are copies of like elements' compounds, so a missing competing phase is likelier than usual."], "caution": "Some of these results are doubtful; see the notes after them.", "structure": {"cell": {"a": 8.414, "b": 8.449, "c": 15.95}, "sites": [["Ra", "16n", 0.2472, 0, 0.1299], ["Cu", "8h", 0, 0.2247, 0], ["Sc", "8c", 0, 0.25, 0.25], ["O", "4a", 0, 0, 0], ["O", "8f", 0.25, 0.25, 0.25], ["O", "8i", 0, 0, 0.2459], ["O", "16m", 0, 0.2363, 0.3885]], "relaxed_in": "r²SCAN", "starting_structure": "a guess, made by putting other elements into another crystal's structure, with its cell estimated from like compounds, by learned potentials and a fit to DFT's volumes"}, "values": {"magnetic_order": "antiferromagnetic", "kind_of_order_is_decided_in_this_method": true, "net_moment_μB_per_formula_unit": 0.0, "site_moments_μB": {"Cu": [0.22, -0.22], "O4": [0.04, -0.04]}, "with_spin_orbit": {"sizes_of_spin_moments_μB": {"Cu": 0.22}}, "without_it_on_the_same_k_points": {"sizes_of_spin_moments_μB": {"Cu": 0.22}}, "list_of_orders": [{"order": "the ground state's order (spins opposed in all of the Cu–Cu pairs at 3.80 Å, half at 4.23 Å and half at 7.99 Å)", "energy_meV_per_magnetic_atom": -3.3}, {"order": "spins opposed in all of the Cu–Cu pairs at 3.80 Å, none at 4.23 Å and none at 7.99 Å", "energy_meV_per_magnetic_atom": -3.2}, {"order": "spins opposed in all of the Cu–Cu pairs at 3.80 Å, none at 4.23 Å and all at 7.99 Å", "energy_meV_per_magnetic_atom": -3.1}, {"order": "spins opposed in all of the Cu–Cu pairs at 3.80 Å, all at 4.23 Å and none at 7.99 Å", "energy_meV_per_magnetic_atom": -3.1}, {"order": "no moments", "energy_meV_per_magnetic_atom": 0}]}, "ground_state": {"method": "r²SCAN", "program": "dft", "energy_above_hull_meV_per_atom": 0}, "notes_on_the_results": {"notes": ["By their coarse meshes of k-points, the list's energies can be several meV off.", "Spins are opposed in all of the Cu–Cu pairs at 3.80 Å and in half at 4.23 Å. The spins form (111) layers 2.5 to 3.1 Å apart, two up and two down. The pairs that O bridges at over 140° are Cu–O–Cu at 3.80 Å (180°), all opposed.", "This is the lowest state found from ten collinear starts. The list's distances and energies, per Cu, are from rougher runs with fewer k-points, on the structure relaxed from parallel spins. With the full k-points, and relaxed only where that promised a gain, this state lies 3.3 meV per Cu below the state without moments. Relaxing this order promised next to no gain, so its structure is the one to which the parallel start relaxed. The list leaves out further states, from −3.0 up.", "Where a spin is spread over several atoms, as here, the gap in r²SCAN was typically about half of HSE06's in our tests."]}}